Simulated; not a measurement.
{"reaction": "SiF4 + BH3 → SiHF3 + BH2F", "what": "Exchange of ligands in the gas: F on Si changes places with H on the B of BH3.", "about": "One reaction of two uncharged molecules in the gas. The first is a precursor for atomic layer or chemical vapour deposition, a fragment of one or the product of its earlier exchanges, and the other a co-reactant, etchant, by-product or radical that it may meet. Such reactions run where doses overlap, and are only analogues of those on a surface. The reaction was listed by rule, so the same pair may react faster in another way, and its molecules may never have been made. Each is taken as a monomer, though some, such as BH3 and many of Al's, dimerise. Formulas show which atoms are joined, and no multiple bonds.", "method": {"program": "PySCF 2.15.1, in Gaussian basis sets with density fitting. Elements beyond Kr have scalar-relativistic core potentials, and lighter ones no relativity.", "search": "The learned potential OrbMol-v2 searched each molecule's shapes, conformers and spins. It sought the path from random guesses with the bonds half made, and by drawing the free molecules together, and followed each saddle down on both sides. Isomers of one complex are taken to interconvert freely.", "structures": "The lowest few forms of each molecule and the lowest path's saddles were relaxed in ωB97X-D3(BJ), in def2-TZVP with def2-SVP on C and H. So were that path's intermediates, and the reactants' complex and the deepest one where the potential binds them by over 34 kJ/mol, in one whole spin. That functional also gave the harmonic vibrations (by finite differences), the dipoles, the Mayer bond orders and the Hirshfeld charges, whose free atoms are spherical, spin-restricted Hartree–Fock ones.", "energies": "Single points on those structures in def2-TZVPD, with no counterpoise correction. ωB97M-V is the main method, and each molecule has the spin that is lowest in it. Open shells are unrestricted, and so is a singlet saddle, pair's complex or molecule with a partly filled d shell, where ωB97X-D3(BJ) finds that lower. Those states were tested for stability only in that functional, from which the others start. The d⁰ molecules of Cr, Ru and Os were tested too, unless a doubt says otherwise, but are taken as open shells only where all four functionals prefer that by 8 kJ/mol or more, since exact exchange favours it. Other singlet molecules are restricted and untested. r²SCAN has no exact exchange, and usually puts barriers too low. Spin–orbit coupling is left out, but for the levels of free O, OH and halogen atoms, which are from separate first-order PBE0 runs in our DFT code.", "CCSD(T)": "On restricted Hartree–Fock orbitals with a frozen core, in def2-TZVPP, plus MP2's change on going to def2-QZVPP. It isn't extrapolated to a complete basis. Transition metals' outer s and p shells, and the d shells of Ga to Br and In to I, are correlated in these valence bases with no counterpoise correction, which overbinds their saddles and complexes (by up to 26 kJ/mol, or 39%, in a few tests in MP2).", "thermal_terms": "Ideal gases at 1 bar, of rigid rotors with unscaled harmonic vibrations, each in one conformer. The entropy of modes under about 100 cm⁻¹ is damped by Grimme's formula. All the methods share these terms.", "rates": "Transition-state theory from the free reactants over each saddle, with Eckart's tunnelling. That is in series with their meeting, as hard spheres 5 Å across, and with the products' parting, by detailed balance with such a meeting (or for a single product, with its falling apart at kT/h). They're forward rates, in the limit of high pressure, with any complex in a steady state. An error of 10 kJ/mol changes one eightfold at 300 °C. The shared entropies' error can be tenfold too, and isn't in the spread."}, "known_errors": ["Against measurements on small molecules, ωB97M-V missed three of our five marks. Its reaction enthalpies are off by 7 kJ/mol on average (8%) in 27 cases with no transition metal, which passed, and by 20 (24%) in 14 with one, which missed. Its 16 rates of abstraction are off threefold on average, which passed. Its 12 other rates are off twentyfold, and their changes between like cases by 106%, which missed. The worst are its only two of transition metals: Ti(NMe2)4 with NH3 is ten million times too slow, for no known reason, and Fe(CO)4 with H2, which changes spin, 20,000 times too fast. Its 20 activation energies are off by 7 kJ/mol (42%), which missed. In that order CCSD(T), which lacks that Ti case, is off by 6%, 16%, elevenfold, eightfold and 21%. Four more cases have no calculated rate. Nearly all the rates are of silanes and germanes, and none is of Mo, W, Ru, Rh or Ir, nor of an exchange between centres, a silylation, an addition to an oxo or a transfer of O.", "In 47 random cases with a rate, most of them small, a separate search from other random starts gave one over ten times higher in 1 (2%), by 300,000 times, and over ten times lower in 2.", "DFT refines only the potential's lowest saddle for a stage, unless that fails. "], "molecules": {"SiF4": {"spin": "singlet", "reacting_bonds": ["Si–F 1.57 Å, order 1.20"], "charges_e": ["Si +0.69"], "dipole_D": 0.0, "symmetry_number": 12}, "BH3": {"spin": "singlet", "reacting_bonds": ["B–H 1.20 Å, order 0.98"], "charges_e": ["B +0.18"], "dipole_D": 0.0, "symmetry_number": 6}, "SiHF3": {"spin": "singlet", "reacting_bonds": ["Si–H 1.46 Å, order 0.97"], "charges_e": ["Si +0.61"], "dipole_D": 1.33, "symmetry_number": 3}, "BH2F": {"spin": "singlet", "reacting_bonds": ["B–F 1.32 Å, order 1.21"], "charges_e": ["B +0.26"], "dipole_D": 0.79, "symmetry_number": 2}}, "reaction_enthalpy_at_298_K_kJ_mol": {"ωB97M-V": -6.5, "PW6B95-D3(BJ)": -11.3, "PBE0-D3(BJ)": -10.6, "r²SCAN-D4": -4.1, "CCSD(T)": -0.2, "range": "11.1 kJ/mol, of values near zero", "signs": "too near zero to tell"}, "of_which_zero_point_kJ_mol": 4.6, "reaction_entropy_at_298_K_J_mol_K": 28.5, "ωB97M-V_reaction_free_energy_at_1_bar_kJ_mol": {"100 °C": -17.1, "200 °C": -19.7, "300 °C": -22.2, "400 °C": -24.6}, "paths": [{"whole_spin": "singlet", "tries": 192, "path": "The lowest found. A lower one may exist.", "stages": [{"saddle_between": "the reactants' complex and the products' complex, by descents in DFT", "imaginary_mode_cm-1": "119i", "enthalpy_over_the_free_reactants_at_298_K_kJ_mol": {"ωB97M-V": 57.8, "PW6B95-D3(BJ)": 47.0, "PBE0-D3(BJ)": 46.2, "r²SCAN-D4": 45.9, "CCSD(T)": 70.2, "range": "24.3 kJ/mol, 45% of their mean size", "signs": "agree"}, "of_which_zero_point_kJ_mol": 15.1, "entropy_at_298_K_J_mol_K": -133.1, "parting": ["Si–F 1.78 Å, order 0.67", "B–H 1.29 Å, order 0.54"], "forming": ["Si–H 1.67 Å, order 0.44", "B–F 1.56 Å, order 0.57"], "other_bonds_between_the_two": ["Si–B 2.30 Å, order 0.22"], "charge_on_the_first_reactants_atoms_e": 0.02, "structure_Å": "F 0.00 0.00 0.00; Si -1.19 -0.79 0.67; F -2.48 -0.43 -0.19; F -1.14 -2.35 0.41; F -0.38 -1.04 2.23; B -1.37 0.01 2.82; H -0.78 0.97 3.20; H -1.90 0.32 1.68; H -2.18 -0.55 3.48"}]}], "rates": {"°C": [100, 200, 300, 400], "log10_rate_constant_cm3_per_molecule_and_s": {"ωB97M-V": [-21.5, -19.6, -18.4, -17.5], "PW6B95-D3(BJ)": [-20.0, -18.4, -17.4, -16.7], "PBE0-D3(BJ)": [-19.9, -18.3, -17.3, -16.6], "r²SCAN-D4": [-19.8, -18.3, -17.3, -16.6], "CCSD(T)": [-23.2, -21.0, -19.5, -18.5], "range": [3.4, 2.7, 2.2, 1.9]}, "ωB97M-V_log10_chance_per_collision": [-12.3, -10.5, -9.3, -8.4], "ωB97M-V_limited_at_300_°C_by": "a saddle", "ωB97M-V_tunnelling_factor_at_the_highest_saddle": [1.0, 1.0, 1.0, 1.0]}, "run_times": ["search over shapes, conformers and spins, with the learned potential OrbMol-v2, 4 runs (4 to 5 atoms): 12 to 18 s each on 4 vCPUs (AMD EPYC, Intel Xeon).", "ωB97X-D3(BJ) relaxations and vibrations, and single points in four functionals, in PySCF (5 atoms): 58 s on 8 vCPUs (AMD EPYC).", "ωB97X-D3(BJ) relaxations and vibrations, and single points in four functionals, in PySCF, 3 runs (4 to 5 atoms): 14 to 61 s each on 4 vCPUs (AMD EPYC).", "search for a reaction's path, with the learned potential OrbMol-v2, 2 runs (9 atoms): 190 to 375 s each on 16 vCPUs (AMD EPYC).", "ωB97X-D3(BJ) saddle search and vibrations, and single points in four functionals, in PySCF (9 atoms): 652 s on 8 vCPUs (AMD EPYC).", "CCSD(T) in a triple-zeta basis, and MP2 in that and a quadruple-zeta one, in PySCF, 2 runs (5 to 9 atoms): 86 to 553 s each on 8 vCPUs (AMD EPYC, Intel Xeon).", "CCSD(T) in a triple-zeta basis, and MP2 in that and a quadruple-zeta one, in PySCF, 3 runs (4 to 5 atoms): 5 to 62 s each on 4 vCPUs (AMD EPYC)."]}